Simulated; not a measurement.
{"material": "C2/m Ga₂O₃(100) on C2/c CaGa₄O₇(100)", "family": "junctions of semiconductors and insulators", "design": {"substrate": "CaGa4O7", "film": "Ga2O3", "fit": 1}, "method": "One abrupt interface between two stoichiometric slabs in vacuum, at 0 K, with the film strained to the substrate. Indices are on the axes of each space group's standard setting. Each crystal was relaxed beforehand in r²SCAN+rVV10 in VASP. The learned potential PET-MAD ranked its faces and endings, and with D3 chose the arrangement, and but for magnetic metals and some other magnets set the film's thinning and inner displacements and each slab's far face, which DFT holds as they are. r²SCAN+rVV10 in our DFT code (PAW, 480 eV, dipole correction) relaxed up to 6 Å on each side of the interface, and the same atoms of each slab alone, for up to three pairs of endings. The values are those of the pair with the highest work of separation less the cost of its two cuts, which is the potential's less what the bare slabs gain in DFT. Band edges are those of the unstrained bulk crystals in HSE06, plus any spin–orbit shift from r²SCAN in VASP, lined up by the atoms' potentials in each slab's middle, and followed to the interface along any field there.", "check_against_measurements": {"summary": "The valence offsets were compared with published measurements on 103 pairs, whatever face was measured, and the conduction offsets on 40, many of them derived from measured gaps. They were 0.91 and 0.93 eV off (root mean square). Half of the valence offsets were within 0.38 eV, but 19 missed by over 1 eV, and the worst by 3.9 eV. Sorted afterwards, those with a face that is said to be made neutral by a partly filled plane, or with a warning of a field, did no better than predicting no change, and those with a gap of over 6 eV were about 1.2 eV off. The work and the dipole are unchecked. About a fifth of the library was added after this comparison: most of its magnets, ordered alloys and semimetals, every crystal of over 24 atoms, and those with Pr, Nd or a noble gas.", "properties": {"valence offset": {"bar": "missed, with a mean error in a change of 0.92 eV, against a bar of 0.35 and 1.76 for predicting no change", "least_change_taken_as_resolved": "0.95 eV"}, "conduction offset": {"bar": "missed, with a mean error in a change of 0.70 eV, against a bar of 0.35 and 1.42 for predicting no change", "least_change_taken_as_resolved": "0.95 eV"}}}, "known_limit": "Our DFT code often warns that a k-mesh, which is shifted off Γ, lacks the crystal's symmetry. For 107 bulk crystals with that warning, the HSE06 gaps were within 0.1 eV of VASP's. Its effect on the slabs is untested.", "warnings": ["Nothing tests how far the two crystals would react in time, or whether this interface could be grown. Other faces, endings or oxygen contents can give very different values."], "caution": "Some of these results are doubtful; see the notes after them.", "substrate": {"formula": "CaGa4O7", "space_group": "C2/c", "lattice_lengths_A": [13.099, 9.117, 5.619], "face": "(100)", "cells_in_the_ending": 1, "outer_planes_before_relaxing": "O₂, Ga₂ at 0.4 Å, Ga₂O₄ at 1.0 Å, Ca₂O₂ at 2.4 Å", "on_the_relaxed_bare_face": "each element's outermost atom lies at a depth of 0.0 Å for O, 0.7 Å for Ga and 2.3 Å for Ca", "hse06_gap_eV": 4.48, "r2scan_rvv10_gap_without_spin_orbit_coupling_eV": 3.27, "spin_orbit_coupling_included": true, "bare_ionisation_energy_eV": 8.28, "bare_electron_affinity_eV": 3.8}, "film": {"formula": "Ga2O3", "space_group": "C2/m", "lattice_lengths_A": [12.235, 3.04, 5.807], "face": "(100)", "cells_in_the_ending": 1, "outer_planes_before_relaxing": "GaO₂, Ga at 1.0 Å, O₂ at 2.1 Å", "on_the_relaxed_bare_face": "each element's outermost atom lies at a depth of 0.0 Å for O and 0.3 Å for Ga", "note": "The lattice lengths are the unstrained crystal's, and the bare levels the strained film's.", "hse06_gap_eV": 4.17, "r2scan_rvv10_gap_without_spin_orbit_coupling_eV": 2.97, "spin_orbit_coupling_included": true, "bare_ionisation_energy_eV": 8.19, "bare_electron_affinity_eV": 4.02}, "fit": "3 cells of Ga₂O₃(100) on 1 of CaGa₄O₇(100), with [001] along [001], in 51.2 Å² and 192 atoms; the film is strained by +0.0% and −3.2% in the plane and +2.1% along its normal", "values": {"valence_offset_eV": -0.76, "conduction_offset_eV": -1.08, "work_of_separation_J_per_m2": 1.42, "shortest_distance_across_A": 1.92, "interface_dipole_eV": -0.85, "alignment": "staggered (type II), with the lower conduction edge in Ga₂O₃ and the higher valence edge in CaGa₄O₇"}, "standard_errors": {}, "definitions": {"valence_offset_eV": "The film's valence edge less the substrate's.", "conduction_offset_eV": "The film's conduction edge less the substrate's.", "work_of_separation_J_per_m2": "The energy to part the interface into two relaxed slabs, with the film still strained.", "shortest_distance_across_A": "The shortest distance between an atom of the substrate and one of the film.", "interface_dipole_eV": "How far joining raises the film's levels against the substrate's, from where a common vacuum level puts them."}, "search": ["the learned potential PET-MAD, with D3's dispersion, relaxed 64 placings of 3 pairs of endings, and has a work of separation of 1.41 J/m² for this one", "CaGa₄O₇ ends, before relaxing and in one cell of its face, in O₂, Ga₂ at 0.4 Å, Ga₂O₄ at 1.0 Å, Ca₂O₂ at 2.4 Å", "Ga₂O₃ ends, before relaxing and in one cell of its face, in GaO₂, Ga at 1.0 Å, O₂ at 2.1 Å"], "other_endings": ["in the same DFT with CaGa₄O₇ ending in Ca₂O₂, Ga₂O₄ at 1.5 Å, Ga₂ at 2.0 Å, O₂ at 2.4 Å, which ranks 0.44 J/m² behind: valence offset −0.83 eV, conduction offset −1.15 eV, dipole +1.13 eV and work of separation 1.02 J/m², with a bare ionisation energy of 6.23 eV for CaGa₄O₇ and Ga–O nearest across (its joined cell's furthest atom, of Ca, moved 1.05 Å)", "in the same DFT with CaGa₄O₇ ending in CaO, Ga₂O₄ at 1.5 Å, Ga₂ at 2.0 Å, O₂ at 2.4 Å (the cut goes through a plane of Ca₂O₂, and leaves it partly filled, with CaO), which ranks 0.49 J/m² behind: valence offset −0.11 eV, conduction offset −0.43 eV, dipole +0.75 eV and work of separation 0.78 J/m², with a bare ionisation energy of 7.33 eV for CaGa₄O₇ and Ga–O nearest across (its joined cell's furthest atom, of O, moved 1.13 Å)"], "bonding": "shortest distance across 1.92 Å (O–Ga, the film's atom first); contacts within 1.17 times their covalent radii and 0.7 Å of both atoms' shortest: O–Ga 3.9 per nm² at 1.92–1.96 Å, Ga–O 3.9 per nm² at 1.92–2.18 Å", "structure": {"cell_A": [[5.619, 0.0, 0.0], [0.0, 9.117, 0.0], [0.0, 0.0, 56.0]], "symbols": "O O Ga Ga Ga Ga O O O O Ca Ca O O O O O O Ga Ga Ga Ga O O O O Ga Ga Ga Ga O O O O Ca Ca O O O O O O Ga Ga Ga Ga O O O O Ga Ga Ga Ga O O O O Ca Ca O O O O O O Ga Ga Ga Ga O O O O Ga Ga O O Ga Ga O O O O Ga Ga O O Ga Ga O O O O Ga Ga O O Ga Ga O O O O Ga Ga O O Ga Ga O O O O Ga Ga O O Ga Ga O O O O Ga Ga O O Ga Ga O O O O Ga Ga O O Ga Ga O O O O Ga Ga O O Ga Ga O O O O Ga Ga O O Ga Ga O O O O Ga Ga O O Ga Ga O O O O Ga Ga O O Ga Ga O O O O Ga Ga O O Ga Ga O O", "substrate_atoms": 72, "positions_from_the_learned_potential_A": [[2.09, 5.29, 7.34], [4.9, 3.83, 7.35], [0.72, 8.23, 8.04], [3.53, 0.88, 8.04], [0.45, 5.01, 8.01], [3.26, 4.1, 8.01], [2.48, 8.51, 8.16], [5.29, 0.6, 8.16], [5.39, 6.77, 8.21], [2.58, 2.34, 8.22], [0.81, 2.08, 9.68], [3.62, 7.04, 9.68], [0.5, 4.29, 9.77], [3.31, 4.82, 9.77], [4.61, 2.23, 11.05], [1.8, 6.89, 11.05], [2.04, 0.62, 11.06], [4.85, 8.5, 11.06], [4.15, 3.98, 11.15], [1.34, 5.13, 11.15], [3.77, 0.75, 11.69], [0.96, 8.36, 11.69], [2.46, 3.98, 12.1], [5.26, 5.14, 12.1], [3.73, 0.58, 13.56], [0.93, 8.54, 13.56], [2.35, 3.78, 13.97], [5.16, 5.34, 13.97], [2.08, 0.57, 14.47], [4.89, 8.54, 14.47], [4.07, 3.96, 14.55], [1.26, 5.16, 14.55], [1.49, 2.28, 14.55], [4.3, 6.84, 14.55], [2.53, 6.43, 15.99], [5.34, 2.69, 15.99], [2.53, 8.78, 15.99], [5.34, 0.34, 15.99], [0.76, 6.84, 17.43], [3.57, 2.28, 17.43], [3.8, 5.16, 17.44], [0.99, 3.96, 17.44], [0.17, 8.54, 17.52], [2.98, 0.57, 17.52], [5.53, 5.34, 18.02], [2.72, 3.78, 18.02], [4.14, 8.54, 18.43], [1.33, 0.58, 18.43], [5.34, 5.07, 19.84], [2.49, 4.0, 19.82], [4.13, 8.34, 20.33], [1.33, 0.71, 20.33], [3.65, 5.12, 20.73], [0.85, 3.94, 20.79], [0.26, 8.42, 20.85], [3.03, 0.55, 21.04], [3.23, 6.86, 20.9], [0.49, 2.18, 21.01], [4.43, 1.89, 22.56], [1.55, 7.2, 22.43], [4.26, 4.11, 22.09], [1.57, 4.86, 22.2], [2.66, 2.42, 24.24], [5.35, 6.54, 23.61], [0.09, 0.25, 23.75], [2.86, 8.57, 24.26], [1.72, 4.03, 23.86], [4.59, 4.88, 23.72], [1.65, 0.88, 24.38], [4.62, 8.0, 24.37], [0.03, 3.45, 24.2], [2.92, 5.36, 24.46], [3.07, 8.64, 48.66], [5.53, 8.64, 48.64], [4.3, 7.12, 48.39], [1.5, 8.64, 47.69], [1.51, 7.12, 46.63], [4.27, 7.12, 46.49], [4.3, 8.64, 45.47], [1.41, 1.04, 44.66], [0.24, 8.64, 44.55], [2.77, 8.64, 44.46], [1.63, 7.11, 42.63], [4.2, 1.06, 42.52], [3.02, 8.65, 42.47], [0.12, 7.12, 41.56], [0.15, 8.64, 40.52], [2.87, 8.65, 40.52], [2.89, 7.13, 39.48], [5.62, 8.63, 38.57], [4.44, 7.11, 38.52], [1.38, 7.14, 38.41], [0.22, 8.63, 36.56], [2.79, 8.66, 36.45], [1.61, 7.13, 36.4], [4.33, 8.64, 35.49], [4.36, 7.12, 34.45], [1.46, 7.13, 34.45], [1.48, 8.65, 33.41], [4.2, 1.03, 32.5], [3.02, 8.63, 32.45], [5.59, 8.66, 32.34], [4.46, 7.12, 30.5], [1.39, 1.05, 30.42], [0.22, 8.65, 30.36], [2.94, 7.11, 29.46], [2.97, 8.65, 28.45], [0.11, 8.65, 28.4], [0.19, 7.13, 27.39], [2.91, 8.62, 26.56], [1.74, 7.12, 26.41], [4.37, 7.34, 26.19], [3.07, 2.56, 48.66], [5.53, 2.56, 48.64], [4.3, 1.04, 48.39], [1.5, 2.56, 47.69], [1.51, 1.04, 46.63], [4.27, 1.04, 46.49], [4.3, 2.56, 45.47], [1.41, 4.08, 44.66], [0.24, 2.56, 44.55], [2.77, 2.56, 44.46], [1.63, 1.03, 42.63], [4.2, 4.1, 42.52], [3.02, 2.58, 42.47], [0.12, 1.04, 41.56], [0.15, 2.56, 40.52], [2.87, 2.57, 40.52], [2.89, 1.05, 39.48], [5.62, 2.55, 38.57], [4.44, 1.03, 38.52], [1.38, 1.06, 38.41], [0.22, 2.55, 36.56], [2.79, 2.58, 36.45], [1.61, 1.06, 36.4], [4.33, 2.56, 35.49], [4.36, 1.04, 34.45], [1.46, 1.05, 34.45], [1.48, 2.57, 33.41], [4.2, 4.07, 32.5], [3.02, 2.55, 32.45], [5.59, 2.58, 32.34], [4.46, 1.05, 30.5], [1.41, 4.09, 30.36], [0.22, 2.57, 30.35], [2.93, 1.07, 29.48], [2.94, 2.54, 28.39], [0.09, 2.54, 28.4], [0.02, 1.04, 27.37], [3.0, 2.61, 26.42], [1.56, 0.97, 26.3], [4.12, 1.04, 26.35], [3.07, 5.6, 48.66], [5.53, 5.6, 48.64], [4.3, 4.08, 48.39], [1.5, 5.6, 47.69], [1.51, 4.08, 46.63], [4.27, 4.08, 46.49], [4.3, 5.6, 45.47], [1.41, 7.12, 44.66], [0.24, 5.6, 44.55], [2.77, 5.6, 44.46], [1.63, 4.07, 42.63], [4.2, 7.14, 42.52], [3.02, 5.62, 42.47], [0.12, 4.08, 41.56], [0.15, 5.6, 40.52], [2.87, 5.61, 40.52], [2.89, 4.09, 39.48], [5.62, 5.59, 38.57], [4.44, 4.07, 38.52], [1.38, 4.1, 38.41], [0.22, 5.59, 36.56], [2.79, 5.62, 36.45], [1.61, 4.1, 36.4], [4.33, 5.6, 35.49], [4.36, 4.08, 34.45], [1.46, 4.09, 34.45], [1.48, 5.61, 33.41], [4.2, 7.11, 32.5], [3.02, 5.59, 32.45], [5.59, 5.62, 32.34], [4.45, 4.08, 30.48], [1.39, 7.12, 30.4], [0.21, 5.6, 30.34], [2.95, 4.1, 29.38], [2.99, 5.64, 28.37], [0.11, 5.61, 28.38], [0.13, 4.06, 27.36], [2.88, 5.55, 26.39], [1.67, 4.03, 26.4], [4.2, 4.11, 26.42]], "relaxed_positions_A": [[2.09, 5.29, 7.34], [4.9, 3.83, 7.35], [0.72, 8.23, 8.04], [3.53, 0.88, 8.04], [0.45, 5.01, 8.01], [3.26, 4.1, 8.01], [2.48, 8.51, 8.16], [5.29, 0.6, 8.16], [5.39, 6.77, 8.21], [2.58, 2.34, 8.22], [0.81, 2.08, 9.68], [3.62, 7.04, 9.68], [0.5, 4.29, 9.77], [3.31, 4.82, 9.77], [4.61, 2.23, 11.05], [1.8, 6.89, 11.05], [2.04, 0.62, 11.06], [4.85, 8.5, 11.06], [4.15, 3.98, 11.15], [1.34, 5.13, 11.15], [3.77, 0.75, 11.69], [0.96, 8.36, 11.69], [2.46, 3.98, 12.1], [5.26, 5.14, 12.1], [3.73, 0.58, 13.56], [0.93, 8.54, 13.56], [2.35, 3.78, 13.97], [5.16, 5.34, 13.97], [2.08, 0.57, 14.47], [4.89, 8.54, 14.47], [4.07, 3.96, 14.55], [1.26, 5.16, 14.55], [1.49, 2.28, 14.55], [4.3, 6.84, 14.55], [2.53, 6.43, 15.99], [5.34, 2.69, 15.99], [2.53, 8.78, 15.99], [5.34, 0.34, 15.99], [0.76, 6.84, 17.43], [3.57, 2.28, 17.43], [3.8, 5.16, 17.44], [0.99, 3.96, 17.44], [0.17, 8.54, 17.52], [2.98, 0.57, 17.52], [5.53, 5.34, 18.02], [2.72, 3.78, 18.02], [4.14, 8.54, 18.43], [1.33, 0.58, 18.43], [5.34, 5.06, 19.85], [2.51, 3.98, 19.83], [4.11, 8.33, 20.32], [1.31, 0.71, 20.32], [3.66, 5.11, 20.73], [0.87, 3.93, 20.77], [0.23, 8.43, 20.87], [3.01, 0.53, 21.05], [3.23, 6.85, 20.91], [0.48, 2.18, 21.02], [4.41, 1.88, 22.54], [1.52, 7.2, 22.4], [4.18, 4.09, 22.12], [1.51, 4.87, 22.19], [2.66, 2.42, 24.26], [5.33, 6.54, 23.62], [0.07, 0.24, 23.74], [2.85, 8.6, 24.31], [1.72, 4.04, 23.83], [4.59, 4.86, 23.73], [1.62, 0.9, 24.38], [4.61, 7.99, 24.36], [0.04, 3.44, 24.2], [2.91, 5.36, 24.46], [3.06, 8.64, 48.65], [5.53, 8.64, 48.63], [4.29, 7.12, 48.38], [1.49, 8.64, 47.69], [1.5, 7.12, 46.62], [4.27, 7.12, 46.48], [4.3, 8.64, 45.47], [1.4, 1.04, 44.65], [0.23, 8.64, 44.55], [2.77, 8.64, 44.46], [1.63, 7.11, 42.63], [4.19, 1.06, 42.51], [3.01, 8.66, 42.46], [0.12, 7.12, 41.55], [0.14, 8.64, 40.51], [2.86, 8.65, 40.51], [2.88, 7.13, 39.47], [5.61, 8.63, 38.56], [4.43, 7.11, 38.51], [1.37, 7.14, 38.4], [0.22, 8.63, 36.56], [2.78, 8.66, 36.44], [1.6, 7.14, 36.4], [4.33, 8.64, 35.48], [4.35, 7.12, 34.44], [1.45, 7.13, 34.45], [1.47, 8.65, 33.41], [4.2, 1.03, 32.5], [3.02, 8.63, 32.44], [5.58, 8.66, 32.33], [4.45, 7.13, 30.5], [1.39, 1.05, 30.42], [0.21, 8.65, 30.35], [2.93, 7.12, 29.44], [2.95, 8.66, 28.44], [0.09, 8.65, 28.41], [0.17, 7.13, 27.38], [2.9, 8.63, 26.53], [1.72, 7.11, 26.42], [4.36, 7.34, 26.19], [3.06, 2.56, 48.65], [5.53, 2.56, 48.63], [4.29, 1.04, 48.38], [1.49, 2.56, 47.69], [1.5, 1.04, 46.62], [4.27, 1.04, 46.48], [4.3, 2.56, 45.47], [1.4, 4.08, 44.65], [0.23, 2.56, 44.55], [2.77, 2.56, 44.46], [1.63, 1.03, 42.63], [4.19, 4.1, 42.51], [3.01, 2.58, 42.46], [0.12, 1.04, 41.55], [0.14, 2.56, 40.51], [2.86, 2.57, 40.51], [2.88, 1.05, 39.47], [5.61, 2.55, 38.56], [4.43, 1.03, 38.51], [1.37, 1.06, 38.4], [0.22, 2.55, 36.56], [2.78, 2.58, 36.44], [1.6, 1.06, 36.4], [4.33, 2.56, 35.48], [4.35, 1.04, 34.44], [1.45, 1.05, 34.45], [1.47, 2.57, 33.41], [4.2, 4.07, 32.5], [3.02, 2.55, 32.44], [5.58, 2.58, 32.33], [4.45, 1.05, 30.5], [1.4, 4.1, 30.36], [0.21, 2.58, 30.34], [2.92, 1.07, 29.45], [2.93, 2.55, 28.38], [0.08, 2.55, 28.4], [0.01, 1.05, 27.38], [2.99, 2.62, 26.4], [1.54, 0.98, 26.3], [4.11, 1.05, 26.36], [3.06, 5.6, 48.65], [5.53, 5.6, 48.63], [4.29, 4.08, 48.38], [1.49, 5.6, 47.69], [1.5, 4.08, 46.62], [4.27, 4.08, 46.48], [4.3, 5.6, 45.47], [1.4, 7.12, 44.65], [0.23, 5.6, 44.55], [2.77, 5.6, 44.46], [1.63, 4.07, 42.63], [4.19, 7.14, 42.51], [3.01, 5.62, 42.46], [0.12, 4.08, 41.55], [0.14, 5.6, 40.51], [2.86, 5.61, 40.51], [2.88, 4.09, 39.47], [5.61, 5.59, 38.56], [4.43, 4.07, 38.51], [1.37, 4.1, 38.4], [0.22, 5.59, 36.56], [2.78, 5.62, 36.44], [1.6, 4.1, 36.4], [4.33, 5.6, 35.48], [4.35, 4.08, 34.44], [1.45, 4.09, 34.45], [1.47, 5.61, 33.41], [4.2, 7.11, 32.5], [3.02, 5.59, 32.44], [5.58, 5.62, 32.33], [4.44, 4.09, 30.48], [1.38, 7.13, 30.39], [0.2, 5.6, 30.33], [2.94, 4.1, 29.37], [2.98, 5.64, 28.36], [0.09, 5.61, 28.38], [0.11, 4.07, 27.36], [2.86, 5.55, 26.37], [1.66, 4.03, 26.41], [4.19, 4.12, 26.42]], "largest_force_eV_per_A": 0.017}, "notes_on_the_results": {"warnings": ["The slab of CaGa₄O₇ carries a field, by which its levels are put 0.21 eV lower at the interface than in its middle. The values are less sure for that."]}, "run_times": ["structure search with the learned potential PET-MAD and D3 (192 atoms): 805 s on 16 vCPUs (AMD EPYC).", "r²SCAN+rVV10 potentials and edges of a bulk crystal in our DFT code, 2 runs (10 to 24 atoms): 6 to 10 s each on 16 vCPUs (AMD EPYC).", "HSE06 band edges of a bulk crystal in our DFT code (24 atoms): 11 s on 60 vCPUs (AMD EPYC).", "HSE06 band edges of a bulk crystal in our DFT code (10 atoms): 10 s on 16 vCPUs (AMD EPYC).", "r²SCAN+rVV10 relaxation of a slab in our DFT code, 7 runs (72 to 192 atoms): 55 to 756 s each on 16 vCPUs (AMD EPYC).", "r²SCAN+rVV10 single point of a slab in our DFT code, 7 runs (72 to 192 atoms): 21 to 321 s each on 16 vCPUs (AMD EPYC)."]}